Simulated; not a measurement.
{"material": "R3m BaTiO₃(11-20) on Fm-3m GeTe(100)", "family": "junctions of semiconductors and insulators", "design": {"substrate": "GeTe Fm-3m", "film": "BaTiO3 R3m", "fit": 1}, "method": "One abrupt interface between two stoichiometric slabs in vacuum, at 0 K, with the film strained to the substrate. Indices are on the axes of each space group's standard setting. Each crystal was relaxed beforehand in r²SCAN+rVV10 in VASP. The learned potential PET-MAD ranked its faces and endings, and with D3 chose the arrangement, and but for magnetic metals and some other magnets set the film's thinning and inner displacements and each slab's far face, which DFT holds as they are. r²SCAN+rVV10 in our DFT code (PAW, 480 eV, dipole correction) relaxed up to 6 Å on each side of the interface, and the same atoms of each slab alone, for up to three pairs of endings. The values are those of the pair with the highest work of separation less the cost of its two cuts, which is the potential's less what the bare slabs gain in DFT. Band edges are those of the unstrained bulk crystals in HSE06, plus any spin–orbit shift from r²SCAN in VASP, lined up by the atoms' potentials in each slab's middle, and followed to the interface along any field there.", "check_against_measurements": {"summary": "The valence offsets were compared with published measurements on 103 pairs, whatever face was measured, and the conduction offsets on 40, many of them derived from measured gaps. They were 0.91 and 0.93 eV off (root mean square). Half of the valence offsets were within 0.38 eV, but 19 missed by over 1 eV, and the worst by 3.9 eV. Sorted afterwards, those with a face that is said to be made neutral by a partly filled plane, or with a warning of a field, did no better than predicting no change, and those with a gap of over 6 eV were about 1.2 eV off. The work and the dipole are unchecked. About a fifth of the library was added after this comparison: most of its magnets, ordered alloys and semimetals, every crystal of over 24 atoms, and those with Pr, Nd or a noble gas.", "properties": {"valence offset": {"bar": "missed, with a mean error in a change of 0.92 eV, against a bar of 0.35 and 1.76 for predicting no change", "least_change_taken_as_resolved": "0.95 eV"}, "conduction offset": {"bar": "missed, with a mean error in a change of 0.70 eV, against a bar of 0.35 and 1.42 for predicting no change", "least_change_taken_as_resolved": "0.95 eV"}}}, "known_limit": "Our DFT code often warns that a k-mesh, which is shifted off Γ, lacks the crystal's symmetry. For 107 bulk crystals with that warning, the HSE06 gaps were within 0.1 eV of VASP's. Its effect on the slabs is untested.", "warnings": ["Spin–orbit coupling may close or invert GeTe's gap, which these edges don't allow for, so they may be out by a few tenths of an eV.", "Nothing tests how far the two crystals would react in time, or whether this interface could be grown. Other faces, endings or oxygen contents can give very different values."], "caution": "Some of these results are doubtful; see the notes after them.", "substrate": {"formula": "GeTe", "space_group": "Fm-3m", "lattice_lengths_A": [5.945, 5.945, 5.945], "face": "(100)", "cells_in_the_ending": 1, "outer_planes_before_relaxing": "GeTe, GeTe at 3.0 Å", "on_the_relaxed_bare_face": "each element's outermost atom lies at a depth of 0.0 Å for Te and 0.2 Å for Ge", "hse06_gap_eV": 0.28, "r2scan_rvv10_gap_without_spin_orbit_coupling_eV": 0.12, "spin_orbit_coupling_included": true, "bare_ionisation_energy_eV": 4.32, "bare_electron_affinity_eV": 4.04}, "film": {"formula": "BaTiO3", "space_group": "R3m", "lattice_lengths_A": [5.654, 5.654, 6.944], "face": "(11-20)", "cells_in_the_ending": 1, "outer_planes_before_relaxing": "O, BaTiO at 1.4 Å, O₂ at 2.8 Å (the cut goes through a plane of O₂, and leaves it partly filled, with O)", "on_the_relaxed_bare_face": "each element's outermost atom lies at a depth of 0.0 Å for O, 1.1 Å for Ba and 1.2 Å for Ti", "note": "The lattice lengths are the unstrained crystal's, and the bare levels the strained film's.", "hse06_gap_eV": 3.67, "r2scan_rvv10_gap_without_spin_orbit_coupling_eV": 2.6, "spin_orbit_coupling_included": true, "bare_ionisation_energy_eV": 6.9, "bare_electron_affinity_eV": 3.23}, "fit": "3 cells of BaTiO₃(11-20) on 4 of GeTe(100), with [1-102] along [001], in 70.7 Å² and 169 atoms; the film is strained by +5.0% and −1.0% in the plane and +0.4% along its normal", "values": {"valence_offset_eV": -3.71, "conduction_offset_eV": -0.33, "work_of_separation_J_per_m2": 0.52, "shortest_distance_across_A": 1.95, "interface_dipole_eV": -1.13, "alignment": "a broken gap (type III), with the lower conduction edge in BaTiO₃ and the higher valence edge in GeTe"}, "standard_errors": {"valence_offset_eV": 0.2, "conduction_offset_eV": 0.2, "interface_dipole_eV": 0.2}, "definitions": {"valence_offset_eV": "The film's valence edge less the substrate's.", "conduction_offset_eV": "The film's conduction edge less the substrate's.", "work_of_separation_J_per_m2": "The energy to part the interface into two relaxed slabs, with the film still strained.", "shortest_distance_across_A": "The shortest distance between an atom of the substrate and one of the film.", "interface_dipole_eV": "How far joining raises the film's levels against the substrate's, from where a common vacuum level puts them.", "standard_errors": "Rough allowances for tied endings, a field in a slab, charge in r²SCAN's bands or a semimetal's gap on the k-mesh. They aren't statistical, and leave out the method's own error."}, "search": ["the learned potential PET-MAD, with D3's dispersion, relaxed 32 placings, and has a work of separation of 0.59 J/m² for this one", "GeTe ends, before relaxing and in one cell of its face, in GeTe, GeTe at 3.0 Å", "BaTiO₃ ends, before relaxing and in one cell of its face, in O, BaTiO at 1.4 Å, O₂ at 2.8 Å (the cut goes through a plane of O₂, and leaves it partly filled, with O)"], "other_endings": [], "bonding": "shortest distance across 1.95 Å (O–Ge, the film's atom first); contacts within 1.17 times their covalent radii and 0.7 Å of both atoms' shortest: O–Ge 2.8 per nm² at 1.95–1.97 Å, Ba–Te 4.2 per nm² at 3.61–3.82 Å, Ba–Ge 1.4 per nm² at 3.80 Å", "structure": {"cell_A": [[4.204, 4.204, 0.0], [-8.407, 8.407, 0.0], [0.0, 0.0, 56.0]], "symbols": "Ge Te Ge Te Ge Te Ge Te Ge Te Ge Te Ge Te Ge Te Ge Te Ge Te Ge Te Ge Te Ge Te Ge Te Ge Te Ge Te Ge Te Ge Te Ge Te Ge Te Ge Te Ge Te Ge Te Ge Te Ge Te Ge Te Ge Te Ge Te Ge Te Ge Te Ge Te Ge Te O Ba Ti O O O Ba Ti O O O Ba Ti O O O Ba Ti O O O Ba Ti O O O Ba Ti O O O Ba Ti O O O Ba Ti O O O Ba Ti O O O Ba Ti O O O Ba Ti O O O Ba Ti O O O Ba Ti O O O Ba Ti O O O Ba Ti O O O Ba Ti O O O Ba Ti O O O Ba Ti O O O Ba Ti O O O Ba Ti O O O Ba Ti O O", "substrate_atoms": 64, "positions_from_the_learned_potential_A": [[-2.1, 6.47, 6.89], [0.0, 8.29, 6.72], [-4.21, 4.3, 9.55], [-2.1, 6.2, 9.67], [-2.1, 6.31, 12.7], [-4.2, 4.2, 12.7], [0.0, 8.41, 15.67], [-2.1, 6.31, 15.67], [-2.1, 6.31, 18.64], [0.0, 8.41, 18.64], [0.0, 8.41, 21.61], [-2.1, 6.31, 21.61], [-1.9, 6.23, 24.72], [-0.02, 8.36, 24.7], [-4.08, 4.48, 27.49], [-2.0, 6.22, 27.43], [-6.3, 6.47, 6.89], [-4.2, 8.29, 6.72], [-4.21, 8.5, 9.55], [-2.1, 10.41, 9.67], [-2.1, 10.51, 12.7], [-4.2, 8.41, 12.7], [-4.2, 8.41, 15.67], [-2.1, 10.51, 15.67], [-2.1, 10.51, 18.64], [-4.2, 8.41, 18.64], [-4.2, 8.41, 21.61], [-2.1, 10.51, 21.61], [-6.2, 6.45, 24.69], [-4.22, 8.36, 24.57], [-4.55, 8.64, 28.12], [-6.17, 6.36, 27.74], [2.1, 2.27, 6.89], [-4.2, 12.49, 6.72], [-0.0, 0.09, 9.55], [-6.3, 10.41, 9.67], [2.1, 2.1, 12.7], [0.0, 0.0, 12.7], [0.0, 0.0, 15.67], [2.1, 2.1, 15.67], [2.1, 2.1, 18.64], [0.0, 0.0, 18.64], [0.0, 0.0, 21.61], [2.1, 2.1, 21.61], [-6.13, 10.47, 24.59], [-4.21, 12.56, 24.69], [0.08, 0.21, 27.46], [2.05, 2.12, 27.37], [-2.1, 2.27, 6.89], [0.0, 4.08, 6.72], [-0.0, 4.3, 9.55], [2.1, 6.2, 9.67], [2.1, 6.31, 12.7], [0.0, 4.2, 12.7], [-0.0, 4.2, 15.67], [2.1, 6.31, 15.67], [2.1, 6.31, 18.64], [-0.0, 4.2, 18.64], [-0.0, 4.2, 21.61], [2.1, 6.31, 21.61], [-2.0, 2.26, 24.48], [-0.02, 4.14, 24.52], [-0.03, 4.18, 27.91], [-1.92, 2.03, 28.11], [0.53, 4.21, 49.28], [0.15, 6.63, 48.19], [-0.36, 3.31, 48.11], [-2.1, 4.37, 48.18], [0.39, 4.05, 46.65], [-1.78, 1.89, 46.74], [-1.99, 4.49, 45.28], [1.57, 5.29, 45.33], [0.05, 6.5, 45.32], [-1.74, 1.92, 43.93], [0.36, 4.03, 43.85], [0.11, 6.6, 42.47], [-0.54, 3.19, 42.47], [-2.04, 4.38, 42.47], [0.36, 4.02, 41.09], [-1.74, 1.92, 41.01], [-1.99, 4.5, 39.63], [1.56, 5.29, 39.63], [0.06, 6.48, 39.63], [-1.74, 1.92, 38.25], [0.36, 4.03, 38.17], [0.11, 6.6, 36.79], [-0.54, 3.19, 36.79], [-2.04, 4.38, 36.79], [0.36, 4.0, 35.39], [-1.73, 1.89, 35.21], [-2.03, 4.46, 34.0], [1.54, 5.26, 33.87], [0.06, 6.41, 33.88], [-1.78, 1.82, 32.36], [0.31, 3.95, 32.45], [0.03, 6.56, 30.95], [-0.66, 3.17, 31.16], [-2.16, 4.31, 31.16], [0.24, 4.06, 29.79], [-2.27, 7.01, 49.28], [-2.65, 9.43, 48.19], [-3.17, 6.11, 48.11], [-4.9, 7.17, 48.18], [-2.41, 6.86, 46.65], [-4.58, 4.7, 46.74], [-4.8, 7.29, 45.28], [-1.23, 8.1, 45.33], [-2.75, 9.3, 45.32], [-4.54, 4.72, 43.93], [-2.44, 6.83, 43.85], [-2.69, 9.41, 42.47], [-3.34, 5.99, 42.47], [-4.85, 7.18, 42.47], [-2.44, 6.83, 41.09], [-4.54, 4.73, 41.01], [-4.79, 7.31, 39.63], [-1.24, 8.09, 39.63], [-2.74, 9.28, 39.63], [-4.54, 4.72, 38.25], [-2.44, 6.83, 38.17], [-2.69, 9.41, 36.79], [-3.34, 5.99, 36.79], [-4.85, 7.18, 36.79], [-2.42, 6.83, 35.43], [-4.54, 4.7, 35.27], [-4.83, 7.27, 34.04], [-1.29, 8.05, 33.92], [-2.77, 9.3, 33.91], [-0.42, 8.78, 32.48], [-2.49, 6.77, 32.72], [-2.7, 9.37, 31.09], [-3.33, 6.04, 31.28], [-4.98, 7.02, 31.28], [-2.45, 6.97, 30.12], [-5.07, 9.82, 49.28], [2.95, 3.83, 48.19], [-5.97, 8.92, 48.11], [0.7, 1.57, 48.18], [-5.21, 9.66, 46.65], [-7.38, 7.5, 46.74], [0.81, 1.69, 45.28], [-4.03, 10.9, 45.33], [2.86, 3.7, 45.32], [-7.34, 7.53, 43.93], [-5.24, 9.63, 43.85], [2.91, 3.8, 42.47], [-6.14, 8.79, 42.47], [0.76, 1.58, 42.47], [-5.24, 9.63, 41.09], [-7.34, 7.53, 41.01], [0.81, 1.7, 39.63], [-4.04, 10.9, 39.63], [2.86, 3.68, 39.63], [-7.34, 7.53, 38.25], [-5.24, 9.63, 38.17], [2.91, 3.8, 36.79], [-6.14, 8.79, 36.79], [0.76, 1.58, 36.79], [-5.25, 9.63, 35.39], [-7.38, 7.53, 35.25], [0.78, 1.67, 33.96], [-4.08, 10.89, 33.9], [2.81, 3.64, 33.87], [-7.42, 7.5, 32.44], [-5.25, 9.62, 32.53], [2.8, 3.71, 30.88], [-6.15, 8.73, 31.25], [0.76, 1.46, 31.04], [-5.09, 9.3, 29.86]], "relaxed_positions_A": [[-2.1, 6.47, 6.89], [0.0, 8.29, 6.72], [-4.21, 4.3, 9.55], [-2.1, 6.2, 9.67], [-2.1, 6.31, 12.7], [-4.2, 4.2, 12.7], [0.0, 8.41, 15.67], [-2.1, 6.31, 15.67], [-2.1, 6.31, 18.64], [0.0, 8.41, 18.64], [0.0, 8.41, 21.61], [-2.1, 6.31, 21.61], [-1.86, 6.27, 24.71], [0.0, 8.39, 24.71], [-4.1, 4.55, 27.52], [-2.02, 6.27, 27.41], [-6.3, 6.47, 6.89], [-4.2, 8.29, 6.72], [-4.21, 8.5, 9.55], [-2.1, 10.41, 9.67], [-2.1, 10.51, 12.7], [-4.2, 8.41, 12.7], [-4.2, 8.41, 15.67], [-2.1, 10.51, 15.67], [-2.1, 10.51, 18.64], [-4.2, 8.41, 18.64], [-4.2, 8.41, 21.61], [-2.1, 10.51, 21.61], [-6.17, 6.47, 24.63], [-4.18, 8.38, 24.57], [-4.56, 8.67, 28.09], [-6.26, 6.38, 27.75], [2.1, 2.27, 6.89], [-4.2, 12.49, 6.72], [-0.0, 0.09, 9.55], [-6.3, 10.41, 9.67], [2.1, 2.1, 12.7], [0.0, 0.0, 12.7], [0.0, 0.0, 15.67], [2.1, 2.1, 15.67], [2.1, 2.1, 18.64], [0.0, 0.0, 18.64], [0.0, 0.0, 21.61], [2.1, 2.1, 21.61], [-6.08, 10.5, 24.57], [-4.2, 12.63, 24.65], [0.1, 0.29, 27.42], [2.07, 2.17, 27.33], [-2.1, 2.27, 6.89], [0.0, 4.08, 6.72], [-0.0, 4.3, 9.55], [2.1, 6.2, 9.67], [2.1, 6.31, 12.7], [0.0, 4.2, 12.7], [0.0, 4.2, 15.67], [2.1, 6.31, 15.67], [2.1, 6.31, 18.64], [0.0, 4.2, 18.64], [0.0, 4.2, 21.61], [2.1, 6.31, 21.61], [-1.97, 2.27, 24.47], [0.03, 4.16, 24.51], [-0.05, 4.22, 27.88], [-1.97, 2.08, 28.07], [0.51, 4.17, 49.26], [0.12, 6.59, 48.16], [-0.39, 3.27, 48.09], [-2.13, 4.33, 48.16], [0.37, 4.01, 46.63], [-1.8, 1.85, 46.72], [-2.02, 4.45, 45.26], [1.55, 5.25, 45.3], [0.03, 6.46, 45.3], [-1.76, 1.88, 43.9], [0.34, 3.99, 43.82], [0.09, 6.56, 42.44], [-0.56, 3.15, 42.44], [-2.07, 4.34, 42.44], [0.34, 3.98, 41.06], [-1.77, 1.88, 40.98], [-2.02, 4.46, 39.6], [1.54, 5.25, 39.6], [0.03, 6.44, 39.6], [-1.76, 1.88, 38.22], [0.34, 3.99, 38.14], [0.09, 6.56, 36.76], [-0.56, 3.15, 36.76], [-2.07, 4.34, 36.76], [0.34, 3.97, 35.38], [-1.75, 1.87, 35.22], [-2.03, 4.43, 33.98], [1.54, 5.23, 33.85], [0.04, 6.41, 33.89], [-1.78, 1.8, 32.37], [0.33, 3.96, 32.47], [0.05, 6.55, 30.93], [-0.61, 3.16, 31.14], [-2.15, 4.31, 31.18], [0.25, 4.07, 29.8], [-2.29, 6.97, 49.26], [-2.68, 9.39, 48.16], [-3.19, 6.07, 48.09], [-4.93, 7.13, 48.16], [-2.44, 6.82, 46.63], [-4.6, 4.66, 46.72], [-4.82, 7.25, 45.26], [-1.26, 8.06, 45.3], [-2.77, 9.26, 45.3], [-4.57, 4.68, 43.9], [-2.47, 6.79, 43.82], [-2.72, 9.37, 42.44], [-3.36, 5.95, 42.44], [-4.87, 7.14, 42.44], [-2.46, 6.79, 41.06], [-4.57, 4.69, 40.98], [-4.82, 7.27, 39.6], [-1.26, 8.05, 39.6], [-2.77, 9.24, 39.6], [-4.57, 4.68, 38.22], [-2.47, 6.79, 38.14], [-2.72, 9.37, 36.76], [-3.36, 5.95, 36.76], [-4.87, 7.14, 36.76], [-2.44, 6.8, 35.43], [-4.55, 4.68, 35.28], [-4.84, 7.24, 34.01], [-1.29, 8.02, 33.91], [-2.78, 9.28, 33.91], [-0.42, 8.76, 32.48], [-2.49, 6.76, 32.73], [-2.7, 9.36, 31.08], [-3.31, 6.02, 31.28], [-4.96, 7.03, 31.29], [-2.42, 6.96, 30.13], [-5.1, 9.78, 49.26], [2.93, 3.79, 48.16], [-6.0, 8.88, 48.09], [0.68, 1.53, 48.16], [-5.24, 9.62, 46.63], [-7.41, 7.46, 46.72], [0.78, 1.65, 45.26], [-4.06, 10.86, 45.3], [2.83, 3.66, 45.3], [-7.37, 7.49, 43.9], [-5.27, 9.59, 43.82], [2.89, 3.76, 42.44], [-6.17, 8.75, 42.44], [0.73, 1.54, 42.44], [-5.27, 9.59, 41.06], [-7.37, 7.49, 40.98], [0.79, 1.66, 39.6], [-4.07, 10.86, 39.6], [2.84, 3.64, 39.6], [-7.37, 7.49, 38.22], [-5.27, 9.59, 38.14], [2.89, 3.76, 36.76], [-6.17, 8.75, 36.76], [0.73, 1.54, 36.76], [-5.27, 9.59, 35.39], [-7.38, 7.51, 35.25], [0.77, 1.65, 33.93], [-4.09, 10.87, 33.88], [2.8, 3.62, 33.88], [-7.44, 7.49, 32.43], [-5.25, 9.61, 32.54], [2.81, 3.69, 30.82], [-6.12, 8.73, 31.24], [0.75, 1.49, 31.06], [-5.11, 9.34, 29.86]], "largest_force_eV_per_A": 0.034}, "notes_on_the_results": {"warnings": ["In the slab of BaTiO₃, the elements' potentials have shifted from the bulk's by amounts that differ by 0.45 eV, and their mean places its edges.", "BaTiO₃'s bare levels, and so the dipole, are those of its partly filled plane, and may be far from a real surface's. So may the line-up, where the crystals hardly bond.", "In r²SCAN's narrower gaps the two crystals' bands overlap, so charge that passes between them may make the offsets too small."]}, "run_times": ["structure search with the learned potential PET-MAD and D3 (169 atoms): 436 s on 16 vCPUs (AMD EPYC).", "r²SCAN+rVV10 potentials and edges of a bulk crystal in our DFT code, 2 runs (2 to 5 atoms): 3 to 8 s each on 16 vCPUs (AMD EPYC, Intel Xeon).", "HSE06 band edges of a bulk crystal in our DFT code, 2 runs (2 to 5 atoms): 5 to 6 s each on 16 vCPUs (AMD EPYC).", "r²SCAN+rVV10 relaxation of a slab in our DFT code, 3 runs (64 to 169 atoms): 123 to 1,305 s each on 16 vCPUs (AMD EPYC, Intel Xeon).", "r²SCAN+rVV10 single point of a slab in our DFT code, 3 runs (64 to 169 atoms): 103 to 214 s each on 16 vCPUs (AMD EPYC, Intel Xeon)."]}